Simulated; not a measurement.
{"formula": "LaSCl", "space_group": "P2_1/c", "property": "Bader charges", "method": {"name": "r²SCAN+rVV10, with Bader's analysis of the density", "program": "our DFT code", "known_error": "In our tests on over 100 crystals, our DFT code's and VASP's mean charges of an element differed by 0.01 e in the median, and by about 0.3 e at most, in perchlorates, where our DFT code's match a calculation with all the electrons."}, "notes": ["A Bader charge is not an oxidation state: in a salt it's usually smaller, and in an alloy it also counts how the atoms share the space.", "Our own script averages the atoms' charges, and gives any maximum of the density on a bond between two like atoms of a non-metal or metalloid to those atoms.", "The remaining notes are on the crystal's structure and ground state.", "The gap in r²SCAN+rVV10 is typically 20 to 30% too narrow, by our tests."], "structure": {"cell": {"a": 7.045, "b": 6.966, "c": 7.129, "beta": 101.69}, "sites": [["La", "4e", 0.1923, 0.0402, 0.2919], ["S", "4e", 0.0546, 0.7471, 0.5122], ["Cl", "4e", 0.4493, 0.191, 0.6438]], "relaxed_in": "r²SCAN+rVV10", "starting_structure": "a guess, made by putting other elements into another crystal's structure, and relaxing or resizing it with learned potentials"}, "values": {"mean_charges_e": {"La": 2.0, "S": -1.24, "Cl": -0.76}, "mean_basin_volumes_Å3": {"La": 21.1, "S": 31.7, "Cl": 32.3}}, "ground_state": {"method": "r²SCAN+rVV10", "program": "our DFT code", "energy_above_hull_meV_per_atom": 11, "magnetic_order": "none"}, "run_times": {"this_property": ["Our DFT code, r²SCAN+rVV10 single point with Bader charges (12 atoms, 126 k-points): 9 s on 16 vCPUs (Intel Xeon)."]}}